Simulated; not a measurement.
{"material": "Immm Sr₂PdO₃(001) on R-3m RbHoSe₂(0001)", "family": "junctions of semiconductors and insulators", "design": {"substrate": "RbHoSe2", "film": "Sr2PdO3", "fit": 1}, "method": "One abrupt interface between two stoichiometric slabs in vacuum, at 0 K, with the film strained to the substrate. Indices are on the axes of each space group's standard setting. Each crystal was relaxed beforehand in r²SCAN+rVV10 in VASP. The learned potential PET-MAD ranked its faces and endings, and with D3 chose the arrangement, and but for magnetic metals and some other magnets set the film's thinning and inner displacements and each slab's far face, which DFT holds as they are. r²SCAN+rVV10 in our DFT code (PAW, 480 eV, dipole correction) relaxed up to 6 Å on each side of the interface, and the same atoms of each slab alone, for up to three pairs of endings. The values are those of the pair with the highest work of separation less the cost of its two cuts, which is the potential's less what the bare slabs gain in DFT. Band edges are those of the unstrained bulk crystals in HSE06, plus any spin–orbit shift from r²SCAN in VASP, lined up by the atoms' potentials in each slab's middle, and followed to the interface along any field there.", "check_against_measurements": {"summary": "The valence offsets were compared with published measurements on 103 pairs, whatever face was measured, and the conduction offsets on 40, many of them derived from measured gaps. They were 0.91 and 0.93 eV off (root mean square). Half of the valence offsets were within 0.38 eV, but 19 missed by over 1 eV, and the worst by 3.9 eV. Sorted afterwards, those with a face that is said to be made neutral by a partly filled plane, or with a warning of a field, did no better than predicting no change, and those with a gap of over 6 eV were about 1.2 eV off. The work and the dipole are unchecked. About a fifth of the library was added after this comparison: most of its magnets, ordered alloys and semimetals, every crystal of over 24 atoms, and those with Pr, Nd or a noble gas.", "properties": {"valence offset": {"bar": "missed, with a mean error in a change of 0.92 eV, against a bar of 0.35 and 1.76 for predicting no change", "least_change_taken_as_resolved": "0.95 eV"}, "conduction offset": {"bar": "missed, with a mean error in a change of 0.70 eV, against a bar of 0.35 and 1.42 for predicting no change", "least_change_taken_as_resolved": "0.95 eV"}}}, "known_limit": "Where our DFT code holds a lanthanide's 4f shell in the core, it uses pslibrary's PAW files with an added f projector. That projector was set by agreement with VASP, so a repeat in VASP isn't wholly independent. Our DFT code often warns that a k-mesh, which is shifted off Γ, lacks the crystal's symmetry. For 107 bulk crystals with that warning, the HSE06 gaps were within 0.1 eV of VASP's. Its effect on the slabs is untested.", "warnings": ["The 4f electrons of Ho are held in the core, as for a trivalent atom, by pslibrary's PAW files with an added f projector that was set by agreement with VASP.", "Nothing tests how far the two crystals would react in time, or whether this interface could be grown. Other faces, endings or oxygen contents can give very different values."], "caution": "Some of these results are doubtful; see the notes after them.", "substrate": {"formula": "RbHoSe2", "space_group": "R-3m", "lattice_lengths_A": [4.176, 4.176, 23.696], "face": "(0001)", "cells_in_the_ending": 2, "outer_planes_before_relaxing": "Rb, Se₂ at 2.4 Å", "on_the_relaxed_bare_face": "each element's outermost atom lies at a depth of 0.0 Å for Rb, 2.1 Å for Se and 3.6 Å for Ho", "hse06_gap_eV": 2.56, "r2scan_rvv10_gap_without_spin_orbit_coupling_eV": 2.26, "spin_orbit_coupling_included": true, "bare_ionisation_energy_eV": 1.82, "bare_electron_affinity_eV": -0.75}, "film": {"formula": "Sr2PdO3", "space_group": "Immm", "lattice_lengths_A": [3.518, 3.992, 12.779], "face": "(001)", "cells_in_the_ending": 1, "outer_planes_before_relaxing": "SrO, PdO at 2.0 Å", "on_the_relaxed_bare_face": "each element's outermost atom lies at a depth of 0.0 Å for O, 0.2 Å for Sr and 2.0 Å for Pd", "note": "The lattice lengths are the unstrained crystal's, and the bare levels the strained film's.", "hse06_gap_eV": 2.03, "r2scan_rvv10_gap_without_spin_orbit_coupling_eV": 0.57, "spin_orbit_coupling_included": true, "bare_ionisation_energy_eV": 4.09, "bare_electron_affinity_eV": 2.06}, "fit": "2 cells of Sr₂PdO₃(001) on 2 of RbHoSe₂(0001), with [010] along [11-20], in 30.2 Å² and 72 atoms; the film is strained by +4.6% and +2.8% in the plane and −1.4% along its normal", "values": {"valence_offset_eV": -1.33, "conduction_offset_eV": -1.87, "work_of_separation_J_per_m2": 0.31, "shortest_distance_across_A": 2.87, "interface_dipole_eV": 0.95, "alignment": "staggered (type II), with the lower conduction edge in Sr₂PdO₃ and the higher valence edge in RbHoSe₂"}, "standard_errors": {}, "definitions": {"valence_offset_eV": "The film's valence edge less the substrate's.", "conduction_offset_eV": "The film's conduction edge less the substrate's.", "work_of_separation_J_per_m2": "The energy to part the interface into two relaxed slabs, with the film still strained.", "shortest_distance_across_A": "The shortest distance between an atom of the substrate and one of the film.", "interface_dipole_eV": "How far joining raises the film's levels against the substrate's, from where a common vacuum level puts them."}, "search": ["the learned potential PET-MAD, with D3's dispersion, relaxed 32 placings, and has a work of separation of 0.38 J/m² for this one", "RbHoSe₂(0001) is made neutral by a partly filled outer plane, and ends, before relaxing and in 2 cells of its face, in Rb, Se₂ at 2.4 Å", "Sr₂PdO₃ ends, before relaxing and in one cell of its face, in SrO, PdO at 2.0 Å", "the potential has no spin, and was given Y in place of Ho"], "other_endings": [], "bonding": "shortest distance across 2.87 Å (O–Rb, the film's atom first); contacts within 1.17 times their covalent radii and 0.7 Å of both atoms' shortest: O–Rb 6.6 per nm² at 2.87–3.16 Å, Sr–Rb 6.6 per nm² at 3.40–3.55 Å", "structure": {"cell_A": [[-2.088, 3.617, 0.0], [-6.264, -3.617, 0.0], [0.0, 0.0, 64.0]], "symbols": "Rb Se Se Ho Ho Se Se Rb Rb Se Se Ho Ho Se Se Rb Rb Se Se Ho Ho Se Se Rb O Sr Pd O Sr O O Sr Pd O Sr O O Sr Pd O Sr O O Sr Pd O Sr O O Sr Pd O Sr O O Sr Pd O Sr O O Sr Pd O Sr O O Sr Pd O Sr O", "substrate_atoms": 24, "positions_from_the_learned_potential_A": [[-4.19, -0.01, 7.76], [-6.28, -1.21, 9.88], [-4.17, 2.42, 9.88], [-2.08, 1.21, 11.44], [-6.28, 1.19, 11.45], [-4.18, -0.0, 13.02], [-0.0, -0.0, 13.02], [-2.09, -1.21, 15.42], [-6.26, -1.21, 15.42], [-6.26, 1.21, 17.82], [-2.09, 1.21, 17.82], [-0.0, -0.0, 19.37], [-4.18, 0.0, 19.37], [-4.18, 2.41, 20.92], [-6.26, -1.21, 20.92], [-2.09, 1.21, 23.32], [-6.26, 1.21, 23.32], [-4.18, -0.01, 25.65], [-0.0, 0.0, 25.63], [-6.3, -1.21, 27.24], [-4.15, 2.41, 27.25], [-2.05, 1.19, 28.81], [-4.21, -2.39, 28.76], [-4.29, 0.05, 30.91], [-0.52, 0.08, 56.24], [-3.14, 0.97, 56.07], [-0.53, 0.07, 54.23], [-1.58, 1.88, 54.28], [-6.28, -0.83, 52.38], [-0.53, 0.07, 52.2], [-6.27, -0.83, 49.96], [-0.53, 0.08, 49.78], [-6.27, -0.83, 47.93], [-5.23, -2.64, 47.93], [-0.53, 0.07, 46.08], [-6.27, -0.83, 45.9], [-0.53, 0.08, 43.66], [-3.14, 0.98, 43.48], [-0.53, 0.08, 41.63], [-1.58, 1.88, 41.63], [-6.27, -0.83, 39.78], [-0.53, 0.07, 39.6], [-6.28, -0.84, 37.36], [-0.52, 0.06, 37.18], [-6.22, -0.82, 35.33], [-5.26, -2.68, 35.29], [-0.6, 0.21, 33.43], [-3.13, 1.02, 33.28], [-3.66, -1.73, 56.24], [-6.27, -0.83, 56.07], [-3.66, -1.73, 54.23], [-4.71, 0.07, 54.28], [-3.15, 0.98, 52.38], [-3.66, -1.74, 52.2], [-3.14, 0.98, 49.96], [-3.66, -1.73, 49.78], [-3.14, 0.98, 47.93], [-2.1, -0.83, 47.93], [-3.66, -1.73, 46.08], [-3.14, 0.98, 45.9], [-3.66, -1.73, 43.66], [-6.27, -0.83, 43.48], [-3.66, -1.73, 41.63], [-4.71, 0.08, 41.63], [-3.14, 0.98, 39.78], [-3.66, -1.73, 39.6], [-3.16, 0.98, 37.36], [-3.66, -1.72, 37.21], [-3.14, 1.0, 35.33], [-2.06, -0.79, 35.27], [-3.64, -1.82, 33.65], [-6.1, -0.8, 33.29]], "relaxed_positions_A": [[-4.19, -0.01, 7.76], [-6.28, -1.21, 9.88], [-4.17, 2.42, 9.88], [-2.08, 1.21, 11.44], [-6.28, 1.19, 11.45], [-4.18, 0.0, 13.02], [0.0, 0.0, 13.02], [-2.09, -1.21, 15.42], [-6.26, -1.21, 15.42], [-6.26, 1.21, 17.82], [-2.09, 1.21, 17.82], [0.0, 0.0, 19.37], [-4.18, 0.0, 19.37], [-4.18, 2.41, 20.92], [-6.26, -1.21, 20.92], [-2.09, 1.21, 23.32], [-6.26, 1.21, 23.32], [-4.2, 0.04, 25.74], [-0.03, 0.03, 25.71], [-6.32, -1.18, 27.26], [-4.18, 2.46, 27.29], [-2.09, 1.26, 28.85], [-4.25, -2.38, 28.79], [-4.3, 0.05, 30.85], [-0.49, 0.04, 56.21], [-3.1, 0.93, 56.04], [-0.49, 0.03, 54.2], [-1.54, 1.84, 54.26], [-6.24, -0.87, 52.35], [-0.49, 0.03, 52.17], [-6.24, -0.87, 49.93], [-0.49, 0.04, 49.75], [-6.23, -0.87, 47.9], [-5.2, -2.68, 47.91], [-0.49, 0.04, 46.05], [-6.24, -0.87, 45.87], [-0.49, 0.04, 43.63], [-3.1, 0.94, 43.45], [-0.49, 0.04, 41.6], [-1.54, 1.85, 41.6], [-6.24, -0.87, 39.75], [-0.49, 0.03, 39.57], [-6.24, -0.88, 37.35], [-0.49, 0.03, 37.15], [-6.2, -0.87, 35.31], [-5.23, -2.71, 35.26], [-0.45, -0.0, 33.33], [-3.07, 0.96, 33.28], [-3.62, -1.77, 56.21], [-6.24, -0.87, 56.04], [-3.62, -1.77, 54.2], [-4.67, 0.03, 54.26], [-3.11, 0.94, 52.35], [-3.62, -1.78, 52.17], [-3.1, 0.94, 49.93], [-3.63, -1.77, 49.75], [-3.1, 0.94, 47.9], [-2.06, -0.87, 47.91], [-3.63, -1.77, 46.05], [-3.1, 0.94, 45.87], [-3.63, -1.77, 43.63], [-6.24, -0.87, 43.45], [-3.62, -1.77, 41.6], [-4.67, 0.04, 41.6], [-3.1, 0.94, 39.75], [-3.63, -1.77, 39.57], [-3.1, 0.93, 37.34], [-3.62, -1.77, 37.18], [-3.07, 0.96, 35.3], [-2.04, -0.86, 35.26], [-3.62, -1.82, 33.6], [-6.11, -0.81, 33.29]], "largest_force_eV_per_A": 0.06}, "notes_on_the_results": {"warnings": ["RbHoSe₂'s bare levels, and so the dipole, are those of its partly filled plane, and may be far from a real surface's. So may the line-up, where the crystals hardly bond.", "In the slab of Sr₂PdO₃, the elements' potentials have shifted from the bulk's by amounts that differ by 0.26 eV, and their mean places its edges."]}, "run_times": ["structure search with the learned potential PET-MAD and D3 (72 atoms): 141 s on 16 vCPUs (AMD EPYC).", "r²SCAN+rVV10 potentials and edges of a bulk crystal in our DFT code, 2 runs (4 to 6 atoms): 5 to 6 s each on 16 vCPUs (AMD EPYC).", "HSE06 band edges of a bulk crystal in our DFT code (4 atoms): 20 s on 16 vCPUs (AMD EPYC).", "HSE06 band edges of a bulk crystal in our DFT code (6 atoms): 12 s on 16 vCPUs (AMD EPYC).", "r²SCAN+rVV10 relaxation of a slab in our DFT code, 3 runs (24 to 72 atoms): 25 to 323 s each on 16 vCPUs (AMD EPYC, Intel Xeon).", "r²SCAN+rVV10 single point of a slab in our DFT code, 3 runs (24 to 72 atoms): 20 to 546 s each on 16 vCPUs (AMD EPYC, Intel Xeon)."]}